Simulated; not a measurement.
{"formula": "Lu(IO3)F2", "space_group": "C2", "property": "orbital make-up of the electronic states", "method": {"name": "r²SCAN, with Löwdin's projections of the states", "program": "our DFT code", "known_error": "In our tests on 61 crystals, our DFT code and VASP agreed within 0.05 eV on a centre and 1 point on a share nine times in ten, but another choice of orbitals often changes a share by 10 to 60% of itself, and typically moves a centre by 0.1 eV, or by 0.3 for an early metal's d and 0.7 for a metal's p."}, "notes": ["Our DFT code projects the states on free atoms' orbitals, made orthogonal by Löwdin's method, and our own script averages over energy, so counts and shares are approximate.", "A shell's centre is the mean energy of the middle 80% of its filled states, over all its element's atoms, and its marks are the means around their 10% and 90% points. Its count includes its share of the bonds, so a formally empty shell has one too.", "What a shell has below the lowest energy that is counted, as in the 2s bands of N, O and F, is left out, so its count can be short.", "Energies are from the valence-band top, and states are counted down to −12 eV. A shell may have gaps between its marks, so its centre is a mean and needn't be a level. Weight in a distant band can pull a mark far out, and the centre too.", "The shares of the highest filled and the lowest empty state are means over any states that are degenerate with them. Those within 0.3 eV can differ, since a flatter band nearby can outweigh that state.", "The rest of the states lies in shells that aren't named, such as most elements' outer s, or in no orbital, as between the atoms. Most metals' empty p shells aren't projected on, so their neighbours' counts and shares take in part of that weight.", "The d shell of Lu is wide enough to take in part of the neighbours' states, so its weight in the filled states can be too high.", "r²SCAN puts Lu's filled 4f levels too high, so their centre is too shallow, and their share of the highest filled states can be too high.", "These states are calculated without spin–orbit coupling, which would split I 5p and Lu 4f.", "The remaining notes are on the crystal's structure and ground state.", "The gap in r²SCAN is typically 20 to 30% too narrow, by our tests.", "With spin–orbit coupling a gap in r²SCAN is usually too narrow, so it needn't be nearer the real one than the gap without."], "structure": {"cell": {"a": 12.259, "b": 5.258, "c": 5.794, "beta": 101.26}, "sites": [["Lu", "4c", 0.1128, 0, 0.3415], ["I", "4c", 0.1325, 0.462, 0.8621], ["O", "4c", 0.0821, 0.1832, 0.6838], ["O", "4c", 0.1043, 0.3691, 0.1456], ["O", "4c", 0.2208, 0.8762, 0.0862], ["F", "2a", 0, 0.868, 0], ["F", "2b", 0, 0.7564, 0.5], ["F", "4c", 0.22, 0.6936, 0.5346]], "relaxed_in": "r²SCAN", "starting_structure": "a guess, made by putting other elements into another crystal's structure, and relaxing or resizing it with learned potentials"}, "values": {"filled_shells": {"Lu 5d": {"electrons_per_atom": 1.0, "centre_eV": -3.54, "lower_mark_eV": -6.1, "upper_mark_eV": -1.3}, "Lu 4f": {"electrons_per_atom": 14.0, "centre_eV": -1.7, "lower_mark_eV": -2.2, "upper_mark_eV": -1.4}, "I 5p": {"electrons_per_atom": 2.2, "centre_eV": -5.07, "lower_mark_eV": -6.7, "upper_mark_eV": -1.8}, "O 2p": {"electrons_per_atom": 4.9, "centre_eV": -2.34, "lower_mark_eV": -5.7, "upper_mark_eV": -0.5}, "F 2p": {"electrons_per_atom": 5.6, "centre_eV": -2.9, "lower_mark_eV": -4.3, "upper_mark_eV": -1.4}}, "shares_within_0.3_eV_of_the_valence_band_top_percent": {"O 2p": 79, "F 2p": 6, "I 5p": 4, "Lu 4f": 3, "Lu 5d": 1, "the rest": 8}, "shares_within_0.3_eV_of_the_conduction_band_bottom_percent": {"I 5p": 54, "O 2p": 25, "Lu 5d": 5, "F 2p": 2, "the rest": 15}, "shares_of_the_highest_filled_state_percent": {"O 2p": 72, "F 2p": 9, "I 5p": 6, "Lu 4f": 3, "the rest": 10}, "shares_of_the_lowest_empty_state_percent": {"I 5p": 54, "O 2p": 25, "Lu 5d": 3, "F 2p": 1, "the rest": 17}}, "ground_state": {"method": "r²SCAN", "program": "our DFT code", "energy_above_hull_meV_per_atom": 3, "magnetic_order": "none"}, "run_times": {"this_property": ["Our DFT code, r²SCAN single point with density of states (14 atoms, 5×5×5 k-mesh, 1,440-point k-mesh for the density of states): 2.3 min on 16 vCPUs (Intel Xeon)."]}}